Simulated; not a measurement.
{"formula": "K3CoH6", "space_group": "Pnma", "property": "orbital make-up of the electronic states", "method": {"name": "r²SCAN, with Löwdin's projections of the states", "program": "our DFT code", "known_error": "In our tests on 61 crystals, our DFT code and VASP agreed within 0.05 eV on a centre and 1 point on a share nine times in ten, but another choice of orbitals often changes a share by 10 to 60% of itself, and typically moves a centre by 0.1 eV, or by 0.3 for an early metal's d and 0.7 for a metal's p."}, "notes": ["Our DFT code projects the states on free atoms' orbitals, made orthogonal by Löwdin's method, and our own script averages over energy, so counts and shares are approximate.", "A shell's centre is the mean energy of the middle 80% of its filled states, over all its element's atoms, and its marks are the means around their 10% and 90% points. Its count includes its share of the bonds, so a formally empty shell has one too.", "Energies are from the valence-band top, and states are counted down to −12 eV, or −17 for K 3p. A shell may have gaps between its marks, so its centre is a mean and needn't be a level. Weight in a distant band can pull a mark far out, and the centre too.", "The shares of the highest filled and the lowest empty state are means over any states that are degenerate with them. Those within 0.3 eV can differ, since a flatter band nearby can outweigh that state.", "The remaining notes are on the crystal's structure and ground state.", "The gap in r²SCAN is typically 20 to 30% too narrow, by our tests."], "caution": "Some of these results are doubtful; see the notes after them.", "values": {"filled_shells": {"K 3p": {"electrons_per_atom": 6.0, "centre_eV": -13.8, "lower_mark_eV": -14.1, "upper_mark_eV": -13.4}, "Co 3d": {"electrons_per_atom": 7.9, "centre_eV": -0.57, "lower_mark_eV": -2.7, "upper_mark_eV": 0.0}, "H 1s": {"electrons_per_atom": 1.4, "centre_eV": -2.42, "lower_mark_eV": -4.8, "upper_mark_eV": -1.8}}, "shares_within_0.3_eV_of_the_valence_band_top_percent": {"Co 3d": 97, "the rest": 2}, "shares_within_0.3_eV_of_the_conduction_band_bottom_percent": {"Co 3d": 28, "H 1s": 21, "the rest": 51}, "shares_of_the_highest_filled_state_percent": {"Co 3d": 98, "the rest": 2}, "shares_of_the_lowest_empty_state_percent": {"H 1s": 11, "Co 3d": 7, "the rest": 83}}, "structure": {"cell": {"a": 10.052, "b": 5.664, "c": 10.552}, "sites": [["K", "4c", 0.0505, 0.25, 0.1244], ["K", "4c", 0.2104, 0.25, 0.7504], ["K", "4c", 0.395, 0.25, 0.0375], ["Co", "4c", 0.2217, 0.25, 0.4005], ["H", "4c", 0.1407, 0.25, 0.5236], ["H", "4c", 0.3004, 0.25, 0.2721], ["H", "8d", 0.1243, 0.06, 0.3477], ["H", "8d", 0.1851, 0.5515, 0.9561]], "relaxed_in": "r²SCAN", "starting_structure": "a guess, made by putting other elements into another crystal's structure, and relaxing or resizing it with learned potentials"}, "ground_state": {"method": "r²SCAN", "program": "our DFT code", "energy_above_hull_meV_per_atom": 0, "magnetic_order": "none"}, "notes_on_the_results": {"notes": ["The highest energy at which K 3p holds most of the states is −13.34 eV, and the next band begins 7.50 eV above that.", "The rest of the states lies in shells that aren't named, such as most elements' outer s, or in no orbital, as between the atoms. At the conduction-band bottom it is so large that the named shells are a poor description. Most metals' empty p shells aren't projected on, so their neighbours' counts and shares take in part of that weight."]}, "run_times": {"this_property": ["Our DFT code, r²SCAN single point with density of states (40 atoms, 45 k-points, 360-point k-mesh for the density of states): 79 s on 16 vCPUs (Intel Xeon)."]}}